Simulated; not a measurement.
{"formula": "Ba3MgRhO6", "space_group": "R-3c", "property": "phonon spectrum", "method": {"name": "harmonic phonons by finite displacements in r²SCAN", "program": "The DFT code for the forces and phonopy 4.13 for the interpolation, with our own scripts for the force constants and sums", "known_error": "In our tests of r²SCAN on magnetic insulators, mostly with a U, the highest optical frequency at Γ, without any longitudinal shift, was typically 1% from the measured one and at worst 35% (17 crystals), and the entropy, which lacks the spins' part, up to 22% too low (4)."}, "notes": ["The force constants are from frozen waves at 6 distinct wavevectors, on a superlattice that is at least 13 Å across.", "Its magnetic state has less symmetry than its space group, as has any distortion that comes with it, which can split modes, and where it makes two kinds of one named point, the softer is listed.", "The sums over the modes are given whether or not the crystal survives to each temperature, and leave out anharmonicity, thermal expansion and the spins' part.", "An instability between the calculated wavevectors could be missed, as could a weak one to a uniform strain.", "The Debye temperature is that of a Debye spectrum with the same mean frequency, and can lie far from the usual one, which rests on the sound waves.", "The dispersion's lines are in the reciprocal axes of the conventional cell, and run from Γ up to the wave that doubles the primitive cell. A point with * is interpolated, which is least sure for the lowest branches, and can make a real mode imaginary. The moments make some equivalent directions unlike. Each line is only one of those, and its indices don't say which. Without the LO–TO splitting, its longitudinal modes may be too low at ζ = 0, and any interpolated point is less sure.", "Wavevectors q are in the reciprocal axes of the conventional cell.", "The remaining notes are on the crystal's structure and ground state.", "r²SCAN can choose the wrong magnetic order, or give one to a crystal that really has none."], "caution": "Some of these results are doubtful; see the notes after them.", "structure": {"cell": {"a": 10.175, "c": 11.232}, "sites": [["Ba", "18e", 0.3642, 0, 0.25], ["Mg", "6a", 0, 0, 0.25], ["Rh", "6b", 0, 0, 0], ["O", "36f", 0.0184, 0.1623, 0.3853]], "relaxed_in": "r²SCAN", "starting_structure": "a guess, made by putting other elements into another crystal's structure, and relaxing or resizing it with learned potentials"}, "values": {"has_imaginary_modes": false, "highest_frequency_cm-1": 600, "optical_frequencies_at_gamma_cm-1": [85, 89, 90, 91, 92, 92, 92, 114, 114, 119, 122, 124, 125, 129, 140, 140, 156, 159, 168, 169, 185, 197, 197, 198, 205, 206, 214, 231, 233, 251, 257, 260, 265, 296, 299, 305, 326, 329, 338, 340, 345, 360, 366, 368, 368, 375, 381, 387, 412, 422, 458, 464, 467, 471, 478, 492, 510, 511, 515, 523, 526, 540, 600], "frequencies_at_zone_boundary_cm-1": {"q = (1/2, 0, 1/2)": [60, 61, 70, 70, 88, 89, 92, 95, 101, 102, 104, 105, 114, 115, 119, 120, 136, 137, 156, 156, 166, 167, 172, 174, 191, 192, 197, 199, 201, 203, 231, 232, 253, 254, 262, 266, 305, 308, 316, 322, 334, 335, 342, 346, 361, 370, 373, 373, 378, 379, 384, 388, 443, 449, 458, 460, 475, 476, 503, 505, 514, 515, 521, 535, 578, 579], "q = (0, 1/2, 1)": [64, 66, 79, 80, 81, 88, 88, 92, 97, 100, 103, 108, 112, 117, 124, 128, 130, 132, 140, 159, 162, 172, 173, 175, 179, 187, 198, 201, 207, 225, 230, 234, 257, 261, 266, 274, 286, 302, 311, 319, 322, 336, 339, 352, 355, 363, 367, 370, 380, 382, 394, 418, 425, 447, 458, 465, 478, 479, 489, 498, 512, 515, 542, 552, 555, 590], "q = (0, 0, 3/2)": [80, 80, 82, 82, 83, 83, 102, 102, 103, 103, 108, 108, 112, 112, 128, 128, 134, 134, 157, 157, 161, 161, 165, 165, 178, 178, 197, 197, 201, 201, 231, 231, 251, 251, 274, 274, 308, 308, 322, 322, 333, 333, 340, 340, 357, 357, 370, 370, 382, 382, 388, 388, 442, 442, 455, 455, 488, 488, 507, 507, 528, 528, 547, 547, 557, 557]}, "dispersion_cm-1": {"(ζ, 0, 0)": {"ζ = 0": [0, 0, 0, 85, 89, 90, 91, 92, 92, 92, 114, 114, 119, 122, 124, 125, 129, 140, 141, 156, 159, 168, 169, 185, 197, 197, 198, 205, 206, 214, 231, 233, 251, 257, 260, 265, 296, 299, 305, 326, 329, 338, 340, 345, 360, 366, 367, 368, 375, 381, 387, 412, 422, 458, 464, 467, 471, 478, 492, 510, 511, 515, 523, 526, 540, 600], "ζ = 3/4*": [61, 68, 73, 74, 81, 89, 92, 95, 100, 103, 107, 110, 114, 122, 123, 124, 128, 133, 138, 159, 160, 166, 171, 179, 180, 185, 195, 203, 210, 222, 230, 234, 257, 261, 266, 273, 291, 295, 310, 318, 321, 332, 342, 350, 356, 365, 368, 371, 382, 386, 390, 418, 425, 448, 457, 459, 481, 485, 488, 504, 520, 521, 528, 546, 563, 585], "ζ = 3/2": [64, 64, 78, 81, 82, 88, 90, 93, 97, 99, 105, 107, 113, 116, 124, 125, 130, 131, 139, 158, 163, 170, 173, 174, 176, 192, 198, 201, 211, 221, 228, 234, 259, 260, 263, 276, 286, 301, 302, 315, 319, 346, 347, 353, 358, 366, 369, 373, 379, 383, 383, 418, 423, 448, 451, 464, 470, 478, 487, 511, 515, 530, 532, 537, 567, 587]}, "(ζ, ζ, 0)": {"ζ = 0": [0, 0, 0, 85, 89, 90, 91, 92, 92, 92, 114, 114, 119, 122, 124, 125, 129, 140, 141, 156, 159, 168, 169, 185, 197, 197, 198, 205, 206, 214, 231, 233, 251, 257, 260, 265, 296, 299, 305, 326, 329, 338, 340, 345, 360, 366, 367, 368, 375, 381, 387, 412, 422, 458, 464, 467, 471, 478, 492, 510, 511, 515, 523, 526, 540, 600], "ζ = 1/3*": [49, 60, 74, 82, 85, 87, 88, 96, 99, 100, 107, 109, 111, 113, 122, 127, 131, 133, 136, 159, 162, 171, 176, 179, 186, 189, 198, 201, 207, 223, 230, 234, 257, 261, 266, 269, 288, 301, 310, 322, 324, 335, 338, 352, 357, 362, 368, 369, 380, 383, 389, 417, 424, 451, 460, 462, 477, 484, 486, 501, 509, 518, 534, 545, 554, 594], "ζ = 1/2": [64, 66, 79, 80, 81, 88, 88, 92, 97, 100, 103, 108, 112, 117, 124, 128, 130, 132, 140, 159, 162, 172, 173, 175, 179, 187, 198, 201, 207, 225, 230, 234, 257, 261, 266, 274, 286, 302, 311, 319, 322, 336, 339, 352, 355, 363, 367, 370, 380, 382, 394, 418, 425, 447, 458, 465, 478, 479, 489, 498, 512, 515, 542, 552, 555, 590]}, "(0, 0, ζ)": {"ζ = 0": [0, 0, 0, 85, 89, 90, 91, 92, 92, 92, 114, 114, 119, 122, 124, 125, 129, 140, 141, 156, 159, 168, 169, 185, 197, 197, 198, 205, 206, 214, 231, 233, 251, 257, 260, 265, 296, 299, 305, 326, 329, 338, 340, 345, 360, 366, 367, 368, 375, 381, 387, 412, 422, 458, 464, 467, 471, 478, 492, 510, 511, 515, 523, 526, 540, 600], "ζ = 3/4*": [48, 50, 77, 78, 80, 93, 94, 95, 100, 102, 104, 111, 113, 120, 121, 124, 133, 135, 149, 160, 162, 168, 168, 178, 178, 185, 185, 202, 213, 214, 229, 234, 253, 254, 265, 275, 298, 300, 312, 316, 323, 332, 351, 356, 358, 368, 368, 374, 380, 385, 387, 400, 438, 445, 451, 468, 474, 480, 494, 506, 506, 522, 527, 560, 565, 577], "ζ = 3/2": [80, 80, 82, 82, 83, 83, 102, 102, 103, 103, 108, 108, 112, 112, 128, 128, 134, 134, 157, 157, 161, 161, 165, 165, 178, 178, 197, 197, 201, 201, 231, 231, 251, 251, 274, 274, 308, 308, 322, 322, 333, 333, 340, 340, 357, 357, 370, 370, 382, 382, 388, 388, 442, 442, 455, 455, 488, 488, 507, 507, 528, 528, 547, 547, 557, 557]}}, "density_of_states": {"bin_width_cm-1": 40, "percent_of_modes": [0, 5, 16, 8, 12, 6, 6, 5, 8, 10, 2, 7, 7, 4, 2]}, "mean_frequency_cm-1": 274, "mean_frequency_by_element_cm-1": {"Ba": 109, "Mg": 272, "Rh": 251, "O": 360}, "debye_temperature_of_the_mean_frequency_K": 525, "widest_gap_cm-1": 13, "branch_groups": [{"branches": 32, "range_cm-1": [0, 235], "kinetic_energy_percent": {"Ba": 56, "O": 24, "Rh": 12}}, {"branches": 4, "range_cm-1": [248, 277], "kinetic_energy_percent": {"O": 69, "Mg": 29}}, {"branches": 30, "range_cm-1": [286, 600], "kinetic_energy_percent": {"O": 86}}], "zero_point_energy_meV_per_atom": 50.9, "vibrational_free_energy_meV_per_atom": {"50 K": 51, "100 K": 48, "200 K": 36, "298 K": 14, "600 K": -90, "1000 K": -287}, "vibrational_entropy_J_per_K_mol_atoms": {"50 K": 2.1, "100 K": 7.1, "200 K": 17.0, "298 K": 24.8, "600 K": 40.6, "1000 K": 53.0}, "isochoric_heat_capacity_J_per_K_mol_atoms": {"50 K": 4.5, "100 K": 10.5, "200 K": 17.8, "298 K": 21.0, "600 K": 23.8, "1000 K": 24.5}, "isochoric_specific_heat_at_298_K_J_per_g_K": 0.364, "mean_on_site_force_constant_N_per_m": {"Ba": 109, "Mg": 115, "Rh": 514, "O": 137}, "rms_displacement_along_one_axis_at_298_K_Å": {"Ba": 0.08, "Mg": 0.084, "Rh": 0.061, "O": 0.088}, "rms_displacement_along_one_axis_at_0_K_Å": {"Ba": 0.035, "Mg": 0.054, "Rh": 0.031, "O": 0.059}, "rms_displacement_by_axis_at_298_K_Å": {"Ba": {"c": 0.081, "perpendicular to c": 0.079}, "Mg": {"c": 0.077, "perpendicular to c": 0.087}, "Rh": {"c": 0.058, "perpendicular to c": 0.062}, "O": {"c": 0.086, "perpendicular to c": 0.09}}}, "ground_state": {"method": "r²SCAN", "program": "dft", "energy_above_hull_meV_per_atom": 0, "magnetic_order": "ferromagnetic", "kind_of_order_is_decided_in_this_method": false}, "notes_on_the_results": {"notes": ["With so small a gap the electrons are smeared by 0.15 eV, as a metal's are, which can put some of them across it.", "The band gap in r²SCAN is too small for Born charges, so the LO–TO splitting is left out near Γ, and the top of each band of modes may be too low. So may the highest frequency, and any gap between the bands may be too wide or not be real.", "The zone's boundary is listed only where a wave doubles the cell. The softest mode there has 78% of its kinetic energy on Ba, and moves the atoms mostly perpendicular to c. Ba moves furthest.", "The forces are those of its calculated ferromagnetic order at 0 K.", "The remaining notes are on the crystal's structure and ground state.", "The magnetic order is undecided, since the lowest states are too close to rank with confidence.", "A distortion to a lower symmetry strains the crystal by up to 1.1% and shifts atoms by up to 0.04 Å, which is averaged out in the structure that is given.", "Without a U, the gap in r²SCAN of a compound with moments on an open d shell can be several times too narrow.", "The ground state leaves out spin–orbit coupling, which is strong on Rh, and can change or remove the moments, and with them the order and any gap."]}, "run_times": {"this_property": ["r²SCAN single point, 161 runs (spin-polarised): from 34 s (22 atoms, 128 k-points) to 3.7 min (44 atoms, 64 k-points) on 16 vCPUs (AMD EPYC), summing to 4.6 h.", "phonopy, phonon spectrum and thermal properties from given force constants (22 atoms): 3 s on 4 vCPUs (AMD EPYC).", "phonopy, phonon density of states from given force constants (22 atoms): 2 s on 4 vCPUs (AMD EPYC).", "phonopy, phonon dispersion from given force constants (22 atoms): 2 s on 4 vCPUs (AMD EPYC).", "Together these used 74 vCPU-hours."]}}